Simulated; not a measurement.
{"property": "segregation of a dopant, solute or vacancy to a planar fault", "host": "Si", "host_structure": "diamond-cubic", "fault": "intrinsic stacking fault on (1 1 1)", "guest": "interstitial He, neutral", "series": ["Interstitials at the intrinsic stacking fault on (1 1 1) in diamond-cubic Si"], "definition": "A segregation energy is that of the cell with the guest at a site, less that with it at the reference, 11.4 Å from the fault's middle. A negative one means that the fault binds the guest. The record is for this charge alone, which needn't be the stable one.", "method": "r²SCAN in VASP 6.6.1, with plane waves and PAW, in a fixed periodic cell of 192 sites, in which the faults lie 25 Å apart and the guest 13.3 Å from its images. The learned potential PET-MAD, which knows no charge, relaxed 17 starts, in the empty spheres and bonds near the fault and far from it. r²SCAN relaxed every atom from 7 starts, among them the potential's lowest forms, shaken and without symmetry. It took the PAW files Si and He, and our own optimiser moved the atoms. Any Bader charges are critic2's, on VASP's grid, and any moments are within the PAW spheres. The plane waves had a cutoff of 520 eV, with Gaussian smearing of 0.01 eV, and energies are taken to zero width. The k-mesh was 2×2×1, shifted off Γ. Each final structure was run with and without spin, unless it had closed shells and a gap of over 0.4 eV, and the lower state kept. HSE06 and PBEsol repeated the main sites as single points on r²SCAN's structures, at 520 and 520 eV. The structures were scaled by 0.999 for PBEsol, which brings the pure host to that functional's own volume. HSE06 began from r²SCAN's spin, at the one k-point (¼, ¼, ¼) and with a coarser grid for the orbitals, and its energies add r²SCAN's change from those to its own mesh and grid. There is no spin–orbit coupling, and no vibration or temperature. Neighbours are listed out to 2.87 Å, or to 1.22 times the nearest one's distance if that is more. The clean fault's and the perfect crystal's values are from smaller cells, with their own meshes and cutoffs.", "known_errors": "No segregation energy has been checked against a measurement. Wider or longer cells moved ten guests' energies by 0.003 eV (3%) on average, and at most by 0.019. A search with about three times the starts, and harder shakes, changed one of 32 cases drawn at random by over 0.01 eV: an interstitial H, by 0.08. None of those guests had a lone pair. Any checks and tests that are quoted were made in another program, our DFT code, on like cells. On 33 cases in semiconductors, the two programs' segregation energies differed on average by 0.005 eV (2%) in r²SCAN and 0.004 (2%) in HSE06, and at most by 0.04 of 1.5 eV.", "segregation_energy_on_the_lowest_site_found_in_the_fault's_own_layers_eV": {"r2SCAN": -0.343, "HSE06": -0.323, "PBEsol": -0.296}, "agreement": "The methods agree on the sign. They span 0.047, or 15% of their mean size.", "sites": [{"height_ang": -1.59, "segregation_energy_eV": {"r2SCAN": -0.343, "HSE06": -0.323, "PBEsol": -0.296}, "r2SCAN": {"neighbours_ang": "2 Si at 2.550, 3 Si at 2.557, 1 Si at 2.561, 2 Si at 2.963, 1 Si at 2.967, 2 Si at 2.973, 1 Si at 2.978", "bader_charge_e": -0.1, "gap_on_a_mesh_that_misses_the_band_edges_eV": 1.02}}, {"height_ang": -4.35, "segregation_energy_eV": {"r2SCAN": 0.008}, "r2SCAN": {"neighbours_ang": "3 Si at 2.401, 1 Si at 2.405, 4 Si at 2.731, 2 Si at 2.737", "bader_charge_e": -0.1, "gap_on_a_mesh_that_misses_the_band_edges_eV": 1.01}}, {"height_ang": -10.62, "segregation_energy_eV": {"r2SCAN": 0.0}, "r2SCAN": {"neighbours_ang": "4 Si at 2.402, 6 Si at 2.733", "bader_charge_e": -0.1, "gap_on_a_mesh_that_misses_the_band_edges_eV": 1.01}}, {"height_ang": 11.41, "role": "the reference", "stands_at_eV": 0.0, "r2SCAN": {"neighbours_ang": "3 Si at 2.401, 1 Si at 2.405, 5 Si at 2.732, 1 Si at 2.735", "bader_charge_e": -0.1, "gap_on_a_mesh_that_misses_the_band_edges_eV": 1.01}}], "relaxation_volume_at_the_reference_from_the_cell's_pressure_r2SCAN_ang3": 4.2, "clean_fault_r2SCAN": {"energy_mJ_per_m2": 55.2, "expansion_along_the_normal_ang": 0.042, "volume_for_each_site_ang3": 20.16}, "perfect_crystal_r2SCAN": {"space_group": "Fd-3m (227)", "unstrained_cell_to_which_the_indices_refer": {"a_ang": 5.44, "b_ang": 5.44, "c_ang": 5.44, "alpha": 90.0, "beta": 90.0, "gamma": 90.0}, "bulk_modulus_at_fixed_shape_and_sites_GPa": 98, "unstrained_gap_on_its_own_denser_mesh_eV": 0.78}, "structures_r2SCAN": {"about": "The atoms are those nearest the guest, in Å from it, with z along the fault's normal.", "cell_ang": [[11.54, -6.663, 0.0], [0.0, 13.325, 0.0], [0.0, 0.0, 25.168]], "at_a_height_of_-1.59_ang": ["He 0.000 0.000 0.000", "Si 1.954 1.127 -1.187", "Si -1.959 1.127 -1.187", "Si -0.003 -2.262 -1.187", "Si 1.955 1.128 1.200", "Si -1.959 1.127 1.200", "Si -0.004 -2.263 1.200", "Si -0.002 2.219 -1.962", "Si 1.921 -1.114 -1.962", "Si -1.927 -1.114 -1.962", "Si 1.920 -1.113 1.979", "Si -0.003 2.219 1.979", "Si -1.927 -1.113 1.979"], "at_the_reference": ["He 0.000 0.000 0.000", "Si -1.960 -1.131 0.798", "Si 1.961 -1.131 0.798", "Si 0.001 2.266 0.798", "Si 0.001 0.002 -2.405", "Si 0.001 -2.229 1.576", "Si -1.931 1.117 1.575", "Si -1.930 -1.113 -1.580", "Si 1.933 1.117 1.574", "Si 1.933 -1.113 -1.580", "Si 0.000 2.233 -1.579"]}, "run_times": ["r²SCAN relaxation of the perfect crystal, in VASP (2 atoms): 40 s on 16 vCPUs (AMD EPYC).", "r²SCAN relaxation of a fault, with single points of it and of the perfect crystal, in VASP (16 atoms): 158 s on 32 vCPUs (AMD EPYC).", "a search of a guest's sites and forms on the learned potential PET-MAD (192 atoms): 110 s on 16 vCPUs (AMD EPYC).", "r²SCAN runs of the wide cell without a guest, in VASP, 2 runs (192 atoms): 637 to 1,831 s each on 32 vCPUs (AMD EPYC, Intel Xeon).", "r²SCAN relaxation and single point of a guest at one site, in VASP, 7 runs (193 atoms): 1,960 to 4,653 s each on 32 vCPUs (AMD EPYC).", "HSE06 single points on r²SCAN's structures, in VASP, 2 runs (193 atoms): 2,812 to 2,866 s each on 32 vCPUs (AMD EPYC).", "PBEsol search for the perfect crystal's volume, in VASP (2 atoms): 10 s on 16 vCPUs (Intel Xeon).", "PBEsol single points on r²SCAN's structures, in VASP, 2 runs (193 atoms): 310 to 320 s each on 32 vCPUs (AMD EPYC, Intel Xeon)."]}